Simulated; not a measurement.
{"material": "amorphous Al₅₆Y₃₄Si₁₀ oxide", "family": "silicate, aluminate and oxynitride glasses", "design": {"Al": 56, "Mg": 0, "Sr": 0, "La": 0, "Y": 34, "Sc": 0, "Ta": 0, "Ti": 0, "nitrogen": 0}, "nominal_atomic_percent": {"Al": 21.96, "Y": 13.33, "Si": 3.92, "O": 60.78}, "method": "One small cell of this glass, which a learned potential quenched from the melt. r²SCAN in the DFT code relaxed the atoms without spin, in a cell whose volume the potential had set, and HSE06 was run on the result. A gap lies between a cell's highest filled and lowest empty levels at Γ, so tail and defect states count. The formation energy is from the elements' crystals and O₂ and N₂ molecules, with no correction. The quench is many orders of magnitude faster than any real melt's, and the glass has no hydrogen or pores, so a deposited film may be denser or lighter. This composition may crystallise or unmix when it is really melted.", "check_against_measurements": "None of these values has been checked against measurements.", "atoms_in_the_cell": {"Al": 18, "O": 48, "Si": 3, "Y": 10}, "shows_crystalline_order": false, "formation_energy_ev_per_atom": -3.327, "r2scan_gap_ev": 3.859, "hse06_gap_ev": 4.902, "relaxation": {"converged": true, "steps": 8, "energy_change_ev": -0.086, "largest_force_left_ev_per_angstrom": 0.039}, "structure_from_the_learned_potential": {"cubic_cell_side_angstrom": 9.972, "positions_angstrom": {"Al": [[1.252, 7.527, 5.678], [8.481, 1.866, 3.854], [7.099, 2.377, 1.221], [6.497, 7.605, 8.105], [1.616, 2.37, 3.725], [9.449, 7.303, 8.04], [1.042, 0.811, 5.937], [1.357, 8.776, 0.319], [6.471, 4.784, 9.599], [5.072, 2.024, 9.091], [4.095, 2.785, 2.005], [9.674, 4.018, 8.121], [3.563, 5.457, 0.736], [9.908, 7.393, 2.601], [1.262, 6.238, 9.651], [5.576, 6.966, 4.887], [3.843, 2.382, 6.298], [0.055, 0.427, 1.945]], "O": [[6.556, 1.312, 9.885], [1.035, 7.055, 3.987], [3.768, 2.401, 0.286], [1.878, 9.184, 5.837], [7.198, 0.765, 4.412], [8.272, 3.568, 3.686], [9.045, 8.939, 2.591], [3.213, 1.77, 3.125], [0.168, 0.169, 0.146], [4.807, 9.351, 1.652], [5.009, 5.245, 4.628], [5.544, 2.484, 5.703], [0.415, 1.002, 7.521], [0.619, 7.271, 1.007], [3.812, 7.604, 4.55], [2.143, 6.047, 6.284], [9.656, 7.148, 6.32], [1.077, 7.832, 8.672], [3.973, 1.359, 7.775], [8.084, 8.359, 8.427], [8.891, 5.935, 2.712], [6.835, 5.908, 8.316], [9.718, 5.67, 8.81], [2.965, 5.735, 8.798], [1.187, 4.093, 3.901], [5.177, 8.364, 9.071], [0.116, 1.307, 4.455], [8.627, 3.973, 6.733], [7.262, 5.895, 5.111], [5.816, 2.745, 2.322], [6.821, 0.574, 7.057], [5.608, 7.664, 6.568], [1.466, 3.81, 7.767], [1.703, 4.887, 0.749], [3.817, 4.097, 6.757], [5.858, 3.502, 8.563], [3.671, 4.486, 2.276], [2.933, 9.47, 9.61], [9.585, 2.83, 9.423], [4.769, 0.127, 5.308], [0.799, 2.104, 2.064], [6.268, 7.45, 3.307], [7.612, 4.053, 0.83], [1.612, 9.438, 2.099], [5.358, 5.502, 0.721], [8.288, 1.345, 2.098], [3.348, 7.265, 0.919], [2.336, 1.948, 5.496]], "Si": [[6.147, 0.951, 5.66], [4.148, 8.585, 0.367], [2.607, 4.933, 7.415]], "Y": [[3.333, 9.446, 3.443], [6.33, 4.482, 6.498], [6.898, 9.302, 2.61], [8.442, 0.687, 8.556], [3.923, 9.065, 7.096], [9.291, 5.224, 4.934], [6.603, 5.133, 2.876], [2.936, 5.567, 4.036], [9.828, 4.097, 1.657], [1.643, 1.831, 9.335]]}}, "structure_relaxed_by_dft": {"cubic_cell_side_angstrom": 9.972, "positions_angstrom": {"Al": [[1.231, 7.544, 5.664], [8.494, 1.9, 3.857], [7.101, 2.366, 1.223], [6.502, 7.591, 8.146], [1.618, 2.381, 3.697], [9.454, 7.309, 8.047], [1.051, 0.831, 5.931], [1.329, 8.778, 0.328], [6.462, 4.763, 9.6], [5.079, 1.997, 9.08], [4.099, 2.768, 2.01], [9.678, 4.011, 8.112], [3.558, 5.434, 0.75], [9.887, 7.393, 2.598], [1.274, 6.251, 9.641], [5.61, 6.965, 4.911], [3.834, 2.407, 6.314], [0.036, 0.439, 1.943]], "O": [[6.572, 1.296, 9.889], [1.021, 7.04, 3.984], [3.78, 2.399, 0.279], [1.878, 9.2, 5.787], [7.231, 0.803, 4.438], [8.259, 3.589, 3.706], [9.006, 8.934, 2.562], [3.204, 1.741, 3.114], [0.157, 0.177, 0.148], [4.79, 9.324, 1.655], [5.03, 5.258, 4.61], [5.518, 2.486, 5.684], [0.419, 0.987, 7.512], [0.6, 7.273, 1.001], [3.817, 7.62, 4.663], [2.095, 6.039, 6.275], [9.639, 7.196, 6.324], [1.08, 7.845, 8.676], [3.982, 1.343, 7.756], [8.082, 8.354, 8.468], [8.887, 5.926, 2.709], [6.844, 5.893, 8.325], [9.738, 5.67, 8.788], [2.955, 5.748, 8.773], [1.186, 4.092, 3.887], [5.143, 8.357, 9.065], [0.132, 1.326, 4.439], [8.628, 3.967, 6.726], [7.272, 5.925, 5.137], [5.816, 2.713, 2.321], [6.847, 0.637, 7.055], [5.654, 7.655, 6.592], [1.464, 3.801, 7.76], [1.715, 4.9, 0.74], [3.803, 4.122, 6.742], [5.871, 3.474, 8.561], [3.674, 4.47, 2.296], [2.901, 9.486, 9.667], [9.591, 2.82, 9.414], [4.844, 0.078, 5.26], [0.816, 2.114, 2.031], [6.259, 7.485, 3.335], [7.607, 4.041, 0.834], [1.571, 9.419, 2.139], [5.35, 5.474, 0.721], [8.31, 1.372, 2.111], [3.333, 7.248, 0.925], [2.348, 1.957, 5.492]], "Si": [[6.153, 0.974, 5.659], [4.118, 8.577, 0.365], [2.584, 4.943, 7.407]], "Y": [[3.315, 9.432, 3.435], [6.368, 4.472, 6.508], [6.873, 9.33, 2.654], [8.452, 0.691, 8.562], [3.941, 8.979, 6.972], [9.299, 5.257, 4.932], [6.601, 5.118, 2.879], [2.944, 5.552, 4.055], [9.836, 4.104, 1.636], [1.662, 1.825, 9.343]]}}, "run_times": ["a learned potential's quench at 7 K/ps in LAMMPS, 4 melts to a run, 4 runs (398 to 403 atoms): 2,884 to 2,989 s each on 4 vCPUs (Intel Xeon).", "a learned potential's quench of 6 small cells in LAMMPS (79 atoms): 196 s on 4 vCPUs (AMD EPYC).", "r²SCAN relaxation, 6 runs (79 atoms): 36 to 67 s each on 16 vCPUs (Intel Xeon).", "r²SCAN single point, 6 runs (79 atoms): 7 to 13 s each on 16 vCPUs (Intel Xeon).", "HSE06 single point, 6 runs (79 atoms): 18 to 35 s each on 16 vCPUs (Intel Xeon)."]}